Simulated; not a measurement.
{"reaction": "Rh(C2H4)2Cp + SiH4 → Rh(C2H4)2(SiH3) + CpH", "what": "Silylation in the gas: the SiH3 of SiH4 takes the place of Cp on Rh, and that leaves with its H.", "abbreviations": {"CpH": "cyclopentadiene, C5H6", "Cp": "cyclopentadienyl, C5H5"}, "about": "One reaction of two uncharged molecules in the gas. The first is a precursor for atomic layer or chemical vapour deposition, a fragment of one or the product of its earlier exchanges, and the other a co-reactant, etchant, by-product or radical that it may meet. Such reactions run where doses overlap, and are only analogues of those on a surface. The reaction was listed by rule, so the same pair may react faster in another way, and its molecules may never have been made. Each is taken as a monomer, though some, such as BH3 and many of Al's, dimerise. Formulas show which atoms are joined, and no multiple bonds.", "method": {"program": "PySCF 2.15.1, in Gaussian basis sets with density fitting. Elements beyond Kr have scalar-relativistic core potentials, and lighter ones no relativity.", "search": "The learned potential OrbMol-v2 searched each molecule's shapes, conformers and spins. It sought the path from random guesses with the bonds half made, and by drawing the free molecules together, and followed each saddle down on both sides. Isomers of one complex are taken to interconvert freely.", "structures": "The lowest few forms of each molecule and the lowest path's saddles were relaxed in ωB97X-D3(BJ), in def2-TZVP with def2-SVP on C and H. So were that path's intermediates, and the reactants' complex and the deepest one where the potential binds them by over 34 kJ/mol, in one whole spin. That functional also gave the harmonic vibrations (by finite differences), the dipoles, the Mayer bond orders and the Hirshfeld charges, whose free atoms are spherical, spin-restricted Hartree–Fock ones.", "energies": "Single points on those structures in def2-TZVPD, with no counterpoise correction. ωB97M-V is the main method, and each molecule has the spin that is lowest in it. Open shells are unrestricted, and so is a singlet saddle, pair's complex or molecule with a partly filled d shell, where ωB97X-D3(BJ) finds that lower. Those states were tested for stability only in that functional, from which the others start. The d⁰ molecules of Cr, Ru and Os were tested too, unless a doubt says otherwise, but are taken as open shells only where all four functionals prefer that by 8 kJ/mol or more, since exact exchange favours it. Other singlet molecules are restricted and untested. r²SCAN has no exact exchange, and usually puts barriers too low. Spin–orbit coupling is left out, but for the levels of free O, OH and halogen atoms, which are from separate first-order PBE0 runs in our DFT code.", "thermal_terms": "Ideal gases at 1 bar, of rigid rotors with unscaled harmonic vibrations, each in one conformer. The entropy of modes under about 100 cm⁻¹ is damped by Grimme's formula. All the methods share these terms.", "rates": "Transition-state theory from the free reactants over each saddle, with Eckart's tunnelling. That is in series with their meeting, as hard spheres 5 Å across, and with the products' parting, by detailed balance with such a meeting (or for a single product, with its falling apart at kT/h). They're forward rates, in the limit of high pressure, with any complex in a steady state. An error of 10 kJ/mol changes one eightfold at 300 °C. The shared entropies' error can be tenfold too, and isn't in the spread."}, "known_errors": ["Against measurements on small molecules, ωB97M-V missed three of our five marks. Its reaction enthalpies are off by 7 kJ/mol on average (8%) in 27 cases with no transition metal, which passed, and by 20 (24%) in 14 with one, which missed. Its 16 rates of abstraction are off threefold on average, which passed. Its 12 other rates are off twentyfold, and their changes between like cases by 106%, which missed. The worst are its only two of transition metals: Ti(NMe2)4 with NH3 is ten million times too slow, for no known reason, and Fe(CO)4 with H2, which changes spin, 20,000 times too fast. Its 20 activation energies are off by 7 kJ/mol (42%), which missed. In that order CCSD(T), which lacks that Ti case, is off by 6%, 16%, elevenfold, eightfold and 21%. Four more cases have no calculated rate. Nearly all the rates are of silanes and germanes, and none is of Mo, W, Ru, Rh or Ir, nor of an exchange between centres, a silylation, an addition to an oxo or a transfer of O.", "In 47 random cases with a rate, most of them small, a separate search from other random starts gave one over ten times higher in 1 (2%), by 300,000 times, and over ten times lower in 2.", "DFT refines only the potential's lowest saddle for a stage, unless that fails. "], "molecules": {"Rh(C2H4)2Cp": {"spin": "singlet", "reacting_bonds": ["Rh–C 2.20 Å, order 0.46; summed over that group's 5 donor atoms, 1.83"], "charges_e": ["Rh +0.37"], "dipole_D": 0.59, "symmetry_number": 1}, "SiH4": {"spin": "singlet", "reacting_bonds": ["H–Si 1.48 Å, order 0.96"], "dipole_D": 0.0, "symmetry_number": 12}, "Rh(C2H4)2(SiH3)": {"spin": "singlet", "reacting_bonds": ["Rh–Si 2.22 Å, order 1.11"], "charges_e": ["Rh +0.26"], "dipole_D": 2.03, "symmetry_number": 1}, "CpH": {"spin": "singlet", "reacting_bonds": ["H–C 1.11 Å, order 0.92"], "dipole_D": 0.49, "symmetry_number": 2}}, "reaction_enthalpy_at_298_K_kJ_mol": {"ωB97M-V": 106.6, "PW6B95-D3(BJ)": 102.2, "PBE0-D3(BJ)": 95.8, "r²SCAN-D4": 98.6, "range": "10.8 kJ/mol, 11% of their mean size", "signs": "agree"}, "of_which_zero_point_kJ_mol": 1.7, "reaction_entropy_at_298_K_J_mol_K": 37.1, "ωB97M-V_reaction_free_energy_at_1_bar_kJ_mol": {"100 °C": 92.5, "200 °C": 88.4, "300 °C": 84.2, "400 °C": 80.0}, "paths": [{"whole_spin": "singlet", "tries": 192, "path": "The lowest found. A lower one may exist.", "stages": [{"saddle_between": "the reactants' complex and an intermediate that of the reacting bonds has only the old Rh–C and the new Rh–Si, by descents in DFT", "imaginary_mode_cm-1": "134i", "enthalpy_over_the_free_reactants_at_298_K_kJ_mol": {"ωB97M-V": 137.3, "PW6B95-D3(BJ)": 131.6, "PBE0-D3(BJ)": 132.4, "r²SCAN-D4": 127.9, "range": "9.4 kJ/mol, 7% of their mean size", "signs": "agree"}, "of_which_zero_point_kJ_mol": 3.3, "entropy_at_298_K_J_mol_K": -149.4, "parting": ["Rh–C 2.26 Å, order 0.34; summed over that group's 5 donor atoms, 1.41", "H–Si 1.51 Å, order 0.81"], "forming": ["Rh–Si 2.85 Å, order 0.23", "H–C 2.69 Å, order 0.00"], "other_bonds_between_the_two": ["Rh–H 2.07 Å, order 0.14"], "charge_on_the_first_reactants_atoms_e": 0.06, "structure_Å": "Rh 0.00 0.00 0.00; C -0.14 1.04 -1.84; H -1.06 1.62 -1.95; H 0.06 0.36 -2.67; C 0.94 1.53 -1.07; H 1.97 1.27 -1.33; H 0.84 2.49 -0.54; C -1.32 1.53 0.74; H -2.35 1.15 0.77; H -1.20 2.45 0.16; C -0.41 1.19 1.73; H -0.70 0.53 2.55; H 0.47 1.81 1.91; C 1.43 -1.60 -0.84; H 1.24 -2.01 -1.83; C 0.83 -2.07 0.37; H 0.00 -2.77 0.44; C 1.41 -1.35 1.43; H 1.16 -1.47 2.48; C 2.63 -0.71 0.91; H 3.35 -0.15 1.51; C 2.66 -0.89 -0.44; H 3.42 -0.51 -1.13; Si -2.33 -1.28 -1.03; H -1.45 -1.86 -2.07; H -1.69 -1.14 0.33; H -3.42 -2.27 -0.80; H -2.97 -0.03 -1.50"}, {"imaginary_mode_cm-1": "1285i", "enthalpy_over_the_free_reactants_at_298_K_kJ_mol": {"ωB97M-V": 122.2, "PW6B95-D3(BJ)": 117.7, "PBE0-D3(BJ)": 93.4, "r²SCAN-D4": 88.7, "range": "33.5 kJ/mol, 32% of their mean size", "signs": "agree"}, "of_which_zero_point_kJ_mol": -3.4, "entropy_at_298_K_J_mol_K": -148.8, "parting": ["Rh–C 2.27 Å, order 0.47; summed over that group's 5 donor atoms, 0.80", "H–Si 2.84 Å, order 0.00"], "forming": ["Rh–Si 2.24 Å, order 1.07", "H–C 1.48 Å, order 0.37"], "other_bonds_between_the_two": ["Rh–H 1.79 Å, order 0.30", "C–H 1.61 Å, order 0.28"], "charge_on_the_first_reactants_atoms_e": 0.01, "structure_Å": "Rh 0.00 0.00 0.00; C -1.62 0.47 -1.27; H -1.75 1.54 -1.43; H -2.50 -0.04 -0.86; C -0.67 -0.27 -2.00; H -0.82 -1.33 -2.18; H -0.05 0.24 -2.75; C 0.21 0.53 2.12; H 1.05 1.16 2.43; H 0.05 -0.34 2.77; C -0.91 1.16 1.49; H -0.90 2.24 1.34; H -1.91 0.74 1.67; C 1.48 -1.68 -0.36; H 1.71 -1.53 -1.41; C 0.66 -2.70 0.18; H -0.09 -3.28 -0.37; C 1.02 -2.91 1.54; H 0.53 -3.62 2.21; C 2.07 -2.06 1.87; H 2.53 -1.95 2.86; C 2.32 -1.21 0.76; H 3.20 -0.57 0.62; Si 1.10 1.80 -0.73; H 1.54 2.67 0.41; H 2.34 1.37 -1.45; H 0.32 2.66 -1.66; H 1.29 -0.25 1.22"}], "lowest_complexes_found": [{"what": "the products' complex", "enthalpy_over_the_free_reactants_at_298_K_kJ_mol": {"ωB97M-V": 3.5, "PW6B95-D3(BJ)": 11.6, "PBE0-D3(BJ)": -4.3, "r²SCAN-D4": -1.8, "range": "15.9 kJ/mol, of values near zero", "signs": "differ"}, "entropy_at_298_K_J_mol_K": -145.5, "parting": ["Rh–C 2.14 Å, order 0.56; summed over that group's 5 donor atoms, 1.25", "H–Si 4.74 Å, order 0.00"], "forming": ["Rh–Si 2.23 Å, order 1.07", "H–C 1.10 Å, order 0.94"], "charge_on_the_first_reactants_atoms_e": 0.05}, {"what": "an intermediate that of the reacting bonds has only the old Rh–C and the new Rh–Si", "enthalpy_over_the_free_reactants_at_298_K_kJ_mol": {"ωB97M-V": 83.4, "PW6B95-D3(BJ)": 79.2, "PBE0-D3(BJ)": 75.8, "r²SCAN-D4": 67.8, "range": "15.6 kJ/mol, 20% of their mean size", "signs": "agree"}, "entropy_at_298_K_J_mol_K": -141.8, "parting": ["Rh–C 2.18 Å, order 0.56; summed over that group's 5 donor atoms, 1.14", "H–Si 2.21 Å, order 0.16"], "forming": ["Rh–Si 2.29 Å, order 0.92", "H–C 2.49 Å, order 0.00"], "other_bonds_between_the_two": ["Rh–H 1.53 Å, order 0.77"], "charge_on_the_first_reactants_atoms_e": 0.15}]}], "rates": {"°C": [100, 200, 300, 400], "log10_rate_constant_cm3_per_molecule_and_s": {"ωB97M-V": [-33.5, -29.2, -26.4, -24.4], "PW6B95-D3(BJ)": [-32.7, -28.6, -25.9, -24.0], "PBE0-D3(BJ)": [-32.8, -28.7, -26.0, -24.0], "r²SCAN-D4": [-32.1, -28.2, -25.6, -23.7], "range": [1.4, 1.0, 0.8, 0.7]}, "ωB97M-V_log10_chance_per_collision": [-24.1, -19.9, -17.1, -15.2], "ωB97M-V_limited_at_300_°C_by": "a saddle", "ωB97M-V_tunnelling_factor_at_the_highest_saddle": [1.0, 1.0, 1.0, 1.0]}, "doubts": ["Some of these results are doubtful; see the notes after them."], "notes_on_the_results": {"doubts": ["DFT didn't confirm the potential's lowest saddle for a stage of the singlet path, so the one given is from its next, which was up to 39 kJ/mol higher."]}, "run_times": ["search over shapes, conformers and spins, with the learned potential OrbMol-v2, 4 runs (5 to 23 atoms): 13 to 139 s each on 4 vCPUs (AMD EPYC, Intel Xeon).", "ωB97X-D3(BJ) relaxations and vibrations, and single points in four functionals, in PySCF, 2 runs (17 to 23 atoms): 1,234 to 2,689 s each on 8 vCPUs (AMD EPYC, Intel Xeon).", "ωB97X-D3(BJ) relaxations and vibrations, and single points in four functionals, in PySCF, 2 runs (5 to 11 atoms): 24 to 154 s each on 4 vCPUs (AMD EPYC).", "search for a reaction's path, with the learned potential OrbMol-v2, 2 runs (28 atoms): 1,413 to 1,425 s each on 16 vCPUs (AMD EPYC, Intel Xeon).", "ωB97X-D3(BJ) saddle search and vibrations, and single points in four functionals, in PySCF, 2 runs (28 atoms): 4,800 to 13,999 s each on 8 vCPUs (AMD EPYC).", "ωB97X-D3(BJ) descents from a saddle, in PySCF (28 atoms): 4,172 s on 8 vCPUs (Intel Xeon).", "ωB97X-D3(BJ) relaxation of a complex, its vibrations, and single points in four functionals, in PySCF, 2 runs (28 atoms): 4,694 to 5,735 s each on 8 vCPUs (AMD EPYC)."]}